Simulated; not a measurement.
{"material": "amorphous Ge₂₄Sb₂₀Se₅₀.₄Te₅.₆", "family": "chalcogenide glasses", "design": {"Ge": 24, "As": 0, "Sb": 20, "Si": 0, "Ga": 0, "chalcogens": {"Se": 90, "Te": 10}}, "nominal_atomic_percent": {"Ge": 24, "Sb": 20, "Se": 50.4, "Te": 5.6}, "method": "One small cell of this glass, which a learned potential quenched from the melt. r²SCAN-D3 in the DFT code relaxed the atoms without spin, in a cell whose volume the potential had set, and HSE06 was run on the result. A gap lies between a cell's highest filled and lowest empty levels at Γ. The gap without tail states leaves about four orbitals per hundred atoms out of each band. The formation energy is from the elements' crystals, with no correction. The quench is many orders of magnitude faster than any real melt's, and the glass has no hydrogen or pores, so a deposited film may be denser or lighter. This composition may crystallise or unmix when it is really melted. In tests r²SCAN-D3 lowered the potential's resting cells by 20 to 75 meV/atom, so the potential's structures are approximate.", "check_against_measurements": "None of these values has been checked against measurements.", "atoms_in_the_cell": {"Ge": 20, "Sb": 16, "Se": 41, "Te": 5}, "shows_crystalline_order": false, "formation_energy_ev_per_atom": -0.154, "r2scan_gap_ev": 1.046, "r2scan_gap_without_tail_states_ev": 1.598, "hse06_gap_ev": 1.388, "hse06_gap_without_tail_states_ev": 1.968, "relaxation": {"converged": true, "steps": 15, "energy_change_ev": -3.334, "largest_force_left_ev_per_angstrom": 0.037}, "structure_from_the_learned_potential": {"cubic_cell_side_angstrom": 13.537, "positions_angstrom": {"Ge": [[9.858, 0.831, 3.16], [7.978, 11.025, 6.352], [4.946, 5.098, 4.36], [3.844, 9.92, 4.906], [11.808, 1.157, 10.538], [5.34, 2.521, 1.252], [12.498, 2.591, 3.37], [7.58, 7.72, 3.911], [4.831, 1.211, 11.42], [2.053, 13.182, 9.635], [10.392, 0.696, 7.02], [10.208, 7.454, 11.054], [2.94, 11.701, 11.534], [6.045, 9.727, 3.631], [0.383, 9.371, 4.082], [1.161, 12.87, 4.04], [2.788, 6.087, 5.378], [10.177, 11.733, 8.782], [9.26, 8.236, 8.049], [0.501, 8.661, 10.02]], "Sb": [[12.863, 3.5, 12.938], [10.393, 10.602, 3.156], [11.549, 6.251, 3.711], [8.175, 2.01, 13.101], [2.71, 6.237, 9.037], [7.479, 9.66, 13.525], [2.286, 8.432, 13.344], [12.076, 3.876, 8.324], [5.934, 10.852, 9.152], [1.732, 5.013, 2.315], [6.283, 7.362, 10.405], [11.732, 11.049, 12.091], [2.977, 5.548, 13.206], [13.285, 12.831, 0.304], [8.779, 3.834, 5.045], [4.1, 0.154, 5.916]], "Se": [[7.305, 11.733, 4.208], [12.719, 4.276, 5.002], [6.636, 7.257, 12.976], [12.941, 7.667, 5.386], [6.637, 0.554, 1.099], [9.652, 3.131, 7.489], [3.548, 2.148, 13.232], [11.775, 0.59, 4.644], [3.314, 9.31, 11.078], [3.673, 12.241, 3.749], [13.052, 6.171, 1.579], [0.514, 11.1, 5.665], [3.805, 7.585, 7.013], [4.843, 5.193, 10.151], [10.151, 13.213, 11.361], [7.454, 12.693, 8.006], [6.726, 9.141, 7.095], [5.94, 6.414, 2.631], [10.542, 2.831, 1.998], [4.425, 2.898, 3.432], [5.383, 10.277, 1.383], [8.478, 6.101, 9.759], [7.994, 1.379, 4.549], [12.717, 9.994, 2.105], [9.841, 12.589, 1.538], [1.719, 1.034, 5.79], [6.878, 4.108, 0.455], [5.251, 12.402, 11.776], [0.907, 2.479, 1.973], [12.606, 1.133, 8.246], [1.121, 4.804, 11.561], [11.035, 3.441, 10.8], [2.49, 8.586, 3.287], [10.264, 10.371, 6.568], [13.371, 8.468, 12.401], [6.924, 2.105, 10.809], [9.124, 9.693, 10.086], [9.045, 8.602, 1.913], [3.551, 1.615, 9.476], [0.307, 1.104, 11.868], [2.117, 11.76, 0.268]], "Te": [[6.538, 4.755, 6.402], [2.208, 4.18, 7.218], [11.891, 7.176, 8.912], [3.467, 11.558, 7.805], [13.015, 11.213, 9.576]]}}, "structure_relaxed_by_dft": {"cubic_cell_side_angstrom": 13.537, "positions_angstrom": {"Ge": [[9.92, 0.704, 3.433], [7.853, 11.013, 6.387], [4.604, 4.882, 4.547], [3.597, 9.839, 4.941], [11.883, 1.4, 10.568], [5.586, 2.551, 1.264], [13.051, 2.076, 3.481], [7.438, 7.602, 4.003], [5.327, 1.319, 11.301], [2.181, 13.456, 9.568], [10.124, 0.832, 7.193], [10.068, 7.244, 10.92], [3.156, 12.042, 11.523], [5.875, 9.532, 3.714], [0.137, 9.233, 3.897], [1.01, 12.719, 4.067], [2.344, 5.906, 5.606], [10.107, 11.624, 8.892], [9.146, 8.148, 7.877], [0.523, 8.614, 9.744]], "Sb": [[13.041, 3.743, 13.267], [10.344, 10.447, 3.217], [11.478, 5.714, 3.437], [8.514, 2.275, 13.253], [2.756, 6.187, 9.185], [7.481, 9.628, 0.05], [2.073, 8.832, 13.389], [12.288, 4.024, 8.058], [5.845, 10.803, 9.16], [1.857, 5.337, 2.262], [6.267, 7.348, 10.312], [11.957, 11.132, 12.077], [3.059, 6.007, 13.211], [13.507, 12.999, 0.182], [8.497, 3.796, 4.965], [3.958, 0.036, 6.018]], "Se": [[7.299, 11.551, 4.176], [13.03, 4.219, 4.835], [6.842, 7.224, 12.842], [11.996, 7.822, 4.882], [6.994, 0.632, 1.041], [9.675, 3.379, 7.299], [4.021, 2.371, 13.002], [11.469, 0.199, 5.146], [3.321, 9.611, 11.216], [3.56, 12.194, 3.833], [13.071, 6.248, 1.402], [0.339, 10.829, 5.61], [3.586, 7.483, 7.118], [4.939, 5.145, 10.216], [10.428, 13.421, 11.578], [7.234, 12.679, 8.001], [6.595, 9.112, 7.061], [5.58, 6.362, 2.901], [10.863, 2.527, 2.221], [4.205, 2.813, 3.19], [5.35, 10.041, 1.415], [8.382, 6.058, 9.486], [7.904, 1.29, 4.578], [12.635, 10.131, 1.907], [9.918, 12.541, 1.729], [1.516, 0.819, 5.927], [7.232, 4.21, 0.94], [5.559, 12.478, 11.678], [1.24, 2.883, 1.463], [12.502, 1.104, 8.289], [1.103, 5.106, 11.748], [11.272, 3.699, 10.543], [2.282, 8.45, 3.255], [10.162, 10.545, 6.632], [13.316, 8.509, 12.128], [7.414, 2.264, 10.857], [9.045, 9.515, 10.04], [8.954, 8.465, 1.939], [4.003, 1.6, 9.398], [0.408, 1.367, 11.842], [2.462, 12.362, 0.272]], "Te": [[6.214, 4.158, 6.497], [2.047, 3.981, 7.636], [11.858, 7.075, 8.801], [3.295, 11.436, 7.929], [12.86, 11.132, 9.375]]}}, "run_times": ["a learned potential's quench at 0.5 K/ps in LAMMPS, 4 melts to a run, 4 runs (399 to 401 atoms): 7,008 to 7,135 s each on 4 vCPUs (AMD EPYC).", "a learned potential's quench of 6 small cells in LAMMPS (79 atoms): 231 s on 4 vCPUs (AMD EPYC).", "r²SCAN-D3 relaxation, 6 runs (79 to 82 atoms): 222 to 714 s each on 16 vCPUs (AMD EPYC, Intel Xeon).", "r²SCAN-D3 single point, 6 runs (79 to 82 atoms): 10 to 16 s each on 16 vCPUs (AMD EPYC).", "HSE06 single point, 6 runs (79 to 82 atoms): 23 to 76 s each on 16 vCPUs (AMD EPYC, Intel Xeon)."]}